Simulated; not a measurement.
{"series": "Cl in intermetallic compounds, at vacancies", "what_changes": "the host", "about": "These values are gathered from the members' own records, and the series may have further members that aren't given here. A pair of members is compared in the methods that have both. The methods disagree on it if two put it in opposite orders, each by more than any stated margin, and it's otherwise too close to tell if one is within that margin. Signs are counted likewise. A percentage is null where the mean size is within the margin. Agreement between methods doesn't show that they're right.", "quantities": [{"quantity": "the static solution energy from the guest's element, with the removed atom going to its own pure element, in eV", "methods_and_checks": ["The guest's element is taken as Cl₂ gas. Calculated in VASP, in an ideal crystal, at r²SCAN's structures, which began from learned potentials' searches. The other methods are single points. We found no sound measurement for this sort of guest and host, so these values are unchecked."], "members": [{"member": "Al₃Sc (Al site)", "PBEsol": 1.23, "RPBE": 1.56}, {"member": "Al₃Sc (Sc site)", "PBEsol": 2.72, "RPBE": 3.01}, {"member": "ScAl (Al site)", "PBEsol": 0.18, "RPBE": 0.52}, {"member": "ScAl (Sc site)", "note": "That vacancy isn't a plain one: with the guest a host atom takes another element's site.", "PBEsol": 0.96, "RPBE": 1.24}, {"member": "TiAl (Al site)", "note": "Its own record lists a doubt.", "PBEsol": 1.19, "RPBE": 1.78}, {"member": "TiAl (Ti site)", "note": "That vacancy isn't a plain one: with the guest a host atom takes another element's site. Its own record lists a doubt.", "PBEsol": 1.07, "RPBE": 1.68}, {"member": "TiAl₃ (Al site)", "note": "Al has 2 kinds of site, and its lowest vacancy found is on the Wyckoff site 2b with or without the guest.", "PBEsol": 0.96, "RPBE": 1.56}, {"member": "TiAl₃ (Ti site)", "note": "That vacancy isn't a plain one: with the guest a host atom takes another element's site.", "PBEsol": 2.57, "RPBE": 3.12}, {"member": "CoAl (Al site)", "note": "Its own record lists a doubt.", "PBEsol": 4.53, "RPBE": 5.04}, {"member": "CoAl (Co site)", "note": "Its own record lists a doubt.", "PBEsol": 4.06, "RPBE": 4.47}, {"member": "CoTi (Co site)", "note": "Its own record lists a doubt.", "PBEsol": 0.33, "RPBE": 1.01}, {"member": "CoTi (Ti site)", "note": "That vacancy isn't a plain one: when alone a host atom takes another element's site. Its own record lists a doubt.", "PBEsol": 0.79, "RPBE": 1.3}, {"member": "NiAl (Al site)", "note": "That vacancy isn't a plain one: when alone a host atom takes another element's site. Its own record lists a doubt.", "PBEsol": 3.55, "RPBE": 3.93}, {"member": "NiAl (Ni site)", "note": "Its own record lists a doubt.", "PBEsol": 3.22, "RPBE": 3.65}, {"member": "Ni₂Al₃ (Al site)", "note": "In the lowest interstitial at least one of the host's atoms has left its own site, which may take a high barrier. The values assume that such an atom stays near, though it may go off altogether and leave the guest with a vacancy. By the quicker settings, the guest in the undisturbed crystal lies about 1.2 eV higher, and would have a higher solution energy, a stronger binding to vacancies and perhaps a lower barrier, by up to that much. Al has 2 kinds of site, and its lowest vacancy found is on the Wyckoff site 1a alone, and on the site 2d with the guest, so the binding energy includes that move. That vacancy isn't a plain one: with the guest a host atom leaves its site. Its own record lists a doubt.", "PBEsol": 2.4, "RPBE": 2.61}, {"member": "Ni₂Al₃ (Ni site)", "note": "In the lowest interstitial at least one of the host's atoms has left its own site, which may take a high barrier. The values assume that such an atom stays near, though it may go off altogether and leave the guest with a vacancy. By the quicker settings, the guest in the undisturbed crystal lies about 1.2 eV higher, and would have a higher solution energy, a stronger binding to vacancies and perhaps a lower barrier, by up to that much. Its own record lists a doubt.", "PBEsol": 2.41, "RPBE": 2.69}, {"member": "Ni₃Al (Al site)", "note": "Its own record lists a doubt.", "PBEsol": 3.85, "RPBE": 4.21}, {"member": "Ni₃Al (Ni site)", "note": "Its own record lists a doubt.", "PBEsol": 1.86, "RPBE": 2.35}, {"member": "CuAl₂ (Al site)", "PBEsol": 1.08, "RPBE": 1.23}, {"member": "CuAl₂ (Cu site)", "note": "That vacancy isn't a plain one: with the guest a host atom takes another element's site.", "PBEsol": 1.69, "RPBE": 1.69}, {"member": "NbAl₃ (Al site)", "note": "Al has 2 kinds of site, and its lowest vacancy found is on the Wyckoff site 2b with or without the guest.", "PBEsol": 2.64, "RPBE": 3.19}, {"member": "NbAl₃ (Nb site)", "PBEsol": 2.62, "RPBE": 3.09}, {"member": "Mo₃Al (Al site)", "PBEsol": 4.13, "RPBE": 4.71}, {"member": "Mo₃Al (Mo site)", "PBEsol": 3.46, "RPBE": 4.01}, {"member": "RuAl (Al site)", "note": "That vacancy isn't a plain one: when alone a host atom takes another element's site.", "PBEsol": 3.82, "RPBE": 4.56}, {"member": "RuAl (Ru site)", "PBEsol": 2.66, "RPBE": 3.11}, {"member": "RuTi (Ru site)", "PBEsol": 2.86, "RPBE": 3.37}, {"member": "RuTi (Ti site)", "PBEsol": 4.24, "RPBE": 4.71}, {"member": "Ru₂Al₃ (Al site)", "note": "Al has 2 kinds of site, and its lowest vacancy found is on the Wyckoff site 4e with or without the guest.", "PBEsol": 2.3, "RPBE": 3.05}, {"member": "Ru₂Al₃ (Ru site)", "note": "That vacancy isn't a plain one: with the guest a host atom takes another element's site.", "PBEsol": 3.2, "RPBE": 4.0}, {"member": "RhAl (Al site)", "note": "Its own record lists a doubt.", "PBEsol": 4.3, "RPBE": 4.57}, {"member": "RhAl (Rh site)", "note": "Its own record lists a doubt.", "PBEsol": 4.21, "RPBE": 4.61}, {"member": "OsAl (Al site)", "note": "That vacancy isn't a plain one: when alone a host atom takes another element's site, and with the guest a host atom takes another element's site.", "PBEsol": 4.23, "RPBE": 4.69}, {"member": "OsAl (Os site)", "PBEsol": 2.67, "RPBE": 3.15}, {"member": "IrAl (Al site)", "note": "Its own record lists a doubt.", "PBEsol": 5.08, "RPBE": 5.4}, {"member": "IrAl (Ir site)", "note": "Its own record lists a doubt.", "PBEsol": 3.88, "RPBE": 4.33}, {"member": "PtAl₂ (Al site)", "note": "In the lowest interstitial at least one of the host's atoms has left its own site, which may take a high barrier. The values assume that such an atom stays near, though it may go off altogether and leave the guest with a vacancy. By the quicker settings, the guest in the undisturbed crystal lies about 2.8 eV higher, and would have a higher solution energy, a stronger binding to vacancies and perhaps a lower barrier, by up to that much. Its own record lists a doubt.", "PBEsol": 1.96, "RPBE": 2.26}, {"member": "PtAl₂ (Pt site)", "note": "In the lowest interstitial at least one of the host's atoms has left its own site, which may take a high barrier. The values assume that such an atom stays near, though it may go off altogether and leave the guest with a vacancy. By the quicker settings, the guest in the undisturbed crystal lies about 2.8 eV higher, and would have a higher solution energy, a stronger binding to vacancies and perhaps a lower barrier, by up to that much. Its own record lists a doubt.", "PBEsol": 1.91, "RPBE": 2.28}, {"member": "AuAl₂ (Al site)", "note": "In the lowest interstitial at least one of the host's atoms has left its own site, which may take a high barrier. The values assume that such an atom stays near, though it may go off altogether and leave the guest with a vacancy. By the quicker settings, the guest in the undisturbed crystal lies about 0.8 eV higher, and would have a higher solution energy, a stronger binding to vacancies and perhaps a lower barrier, by up to that much. Its own record lists a doubt.", "PBEsol": 1.77, "RPBE": 1.98}, {"member": "AuAl₂ (Au site)", "note": "In the lowest interstitial at least one of the host's atoms has left its own site, which may take a high barrier. The values assume that such an atom stays near, though it may go off altogether and leave the guest with a vacancy. By the quicker settings, the guest in the undisturbed crystal lies about 0.8 eV higher, and would have a higher solution energy, a stronger binding to vacancies and perhaps a lower barrier, by up to that much. Its own record lists a doubt.", "PBEsol": 2.5, "RPBE": 2.81}]}, {"quantity": "the static binding energy of an interstitial guest to the vacancy, positive where they attract, in eV"}]}